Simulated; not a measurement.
{"formula": "SrY7", "space_group": "Fm-3m", "property": "a calculation that gave no result", "of": {"calculation": "a calculation of field gradients", "settings": {"element": "Y", "spin_orbit": false}}, "method": {"name": "a calculation of field gradients, for the crystal as relaxed in r²SCAN", "program": "dft"}, "notes": ["The remaining notes are on the crystal's structure and ground state.", "r²SCAN can give a metal moments that are too large, or that the real one lacks, and can choose the wrong order."], "caution": "The crystal's structure or ground state is in some doubt; see the notes after the results.", "structure": {"cell": {"a": 10.458}, "sites": [["Y", "4a", 0, 0, 0], ["Y", "24d", 0, 0.25, 0.25], ["Sr", "4b", 0.5, 0.5, 0.5]], "relaxed_in": "r²SCAN", "starting_structure": "a guess, made by putting other elements into a known structure and scaling its cell"}, "ground_state": {"method": "r²SCAN", "program": "dft", "energy_above_hull_meV_per_atom": 155, "magnetic_order": "antiferromagnetic"}, "notes_on_the_results": {"notes": ["The electrons settled in another state when they were calculated again.", "The remaining notes are on the crystal's structure and ground state.", "In its magnetic order, a distortion strains the crystal by up to 2.7%, which is averaged out in the structure that is given."]}, "run_times": {"this_calculation": ["r²SCAN single point with electric field gradients, 2 runs (16 atoms, 350 k-points, spin-polarised): 7.1 to 7.8 min each on 16 vCPUs (AMD EPYC)."]}}